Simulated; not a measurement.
{"series": "Diffusion of the Sc vacancy along grain boundaries of Al3Sc (L12)", "what_changes": "the boundary", "about": "These values are gathered from the members' own records, and the series may have further members that aren't given here. A pair of members is compared in the methods that have both. The methods disagree on it if two put it in opposite orders, each by more than any stated margin, and it's otherwise too close to tell if one is within that margin. Signs are counted likewise. A percentage is null where the mean size is within the margin. Agreement between methods doesn't show that they're right.", "quantities": [{"quantity": "migration barrier in the easiest direction, in eV", "methods_and_checks": ["r²SCAN forms and saddles in the DFT code, from a learned potential's search, with the other methods as single points on those structures, scaled to their own lattices. They're at 0 K, with one defect in a small periodic cell. Each migration barrier counts from the lowest state in its own cell, so a boundary that binds the mover can have a higher one than the crystal and still carry more. A migration barrier leaves out the cost of forming the defect. Antisites weren't sought beside a guest, while one of the host's own defects stands for any small group that was found with that atom less or more. Too few measurements could be compared to pass or fail our migration barriers in conducting compounds. The mean error of r²SCAN was 1.56 eV for 3 loosely measured activation energies of guests in films of TiN (205% of their size, with all of ours too high). Such measurements disagree widely, and a film may have open gaps between its grains."], "members": [{"member": "Σ11 (113)[1-10] symmetric tilt boundary", "r²SCAN": 2.87, "PBEsol": 2.66, "RPBE": 2.48}, {"member": "Σ5 (210)[001] symmetric tilt boundary", "r²SCAN": 2.15, "PBEsol": 1.77, "RPBE": 1.74}, {"member": "Σ3 (112)[1-10] symmetric tilt boundary", "r²SCAN": 1.41, "PBEsol": 1.44, "RPBE": 1.28}, {"member": "Σ5 (310)[001] symmetric tilt boundary", "note": "At the boundary its lowest form is Al on Sc and an empty site of Al, which in r²SCAN is 0.22 eV under the lowest listed one with no antisite.", "r²SCAN": 1.52, "PBEsol": 1.47, "RPBE": 1.33}], "agreement": {"margin": 0.05, "all methods": {"on_each_member's_sign": {"agree": 4, "disagree": 0}, "on_each_pair's_order": {"agree": 5, "disagree": 0, "too_close_to_tell": 1}}, "PBEsol against r²SCAN": {"on_each_member's_sign": {"agree": 4, "disagree": 0}, "on_each_pair's_order": {"agree": 5, "disagree": 0, "too_close_to_tell": 1}, "mean_difference": -0.152, "mean_absolute_difference_as_percent_of_the_mean_size": 8.4, "mean_absolute_difference_in_changes_between_members_as_percent_of_their_mean_size": 27.7}, "RPBE against r²SCAN": {"on_each_member's_sign": {"agree": 4, "disagree": 0}, "on_each_pair's_order": {"agree": 5, "disagree": 0, "too_close_to_tell": 1}, "mean_difference": -0.28, "mean_absolute_difference_as_percent_of_the_mean_size": 14.1, "mean_absolute_difference_in_changes_between_members_as_percent_of_their_mean_size": 20.8}}}, {"quantity": "segregation energy of the lowest state, in eV (negative where it's bound)", "methods_and_checks": ["r²SCAN forms and saddles in the DFT code, from a learned potential's search, with the other methods as single points on those structures, scaled to their own lattices. They're at 0 K, with one defect in a small periodic cell. Each migration barrier counts from the lowest state in its own cell, so a boundary that binds the mover can have a higher one than the crystal and still carry more. A migration barrier leaves out the cost of forming the defect. Antisites weren't sought beside a guest, while one of the host's own defects stands for any small group that was found with that atom less or more. Too few measurements could be compared to pass or fail our migration barriers in conducting compounds. The mean error of r²SCAN was 1.56 eV for 3 loosely measured activation energies of guests in films of TiN (205% of their size, with all of ours too high). Such measurements disagree widely, and a film may have open gaps between its grains. "], "members": [{"member": "Σ11 (113)[1-10] symmetric tilt boundary", "r²SCAN": -0.63, "PBEsol": -0.55, "RPBE": -0.5}, {"member": "Σ5 (210)[001] symmetric tilt boundary", "r²SCAN": -0.32, "PBEsol": -0.28, "RPBE": -0.25}, {"member": "Σ3 (112)[1-10] symmetric tilt boundary", "r²SCAN": -0.39, "PBEsol": -0.38, "RPBE": -0.29}, {"member": "Σ5 (310)[001] symmetric tilt boundary", "note": "At the boundary its lowest form is Al on Sc and an empty site of Al, which in r²SCAN is 0.22 eV under the lowest listed one with no antisite.", "r²SCAN": -0.4, "PBEsol": -0.52, "RPBE": -0.34}], "agreement": {"margin": 0.05, "all methods": {"on_each_member's_sign": {"agree": 4, "disagree": 0}, "on_each_pair's_order": {"agree": 3, "disagree": 0, "too_close_to_tell": 3}}, "PBEsol against r²SCAN": {"on_each_member's_sign": {"agree": 4, "disagree": 0}, "on_each_pair's_order": {"agree": 4, "disagree": 0, "too_close_to_tell": 2}, "mean_difference": 0.0025, "mean_absolute_difference_as_percent_of_the_mean_size": 14.4, "mean_absolute_difference_in_changes_between_members_as_percent_of_their_mean_size": 67.0}, "RPBE against r²SCAN": {"on_each_member's_sign": {"agree": 4, "disagree": 0}, "on_each_pair's_order": {"agree": 4, "disagree": 0, "too_close_to_tell": 2}, "mean_difference": 0.09, "mean_absolute_difference_as_percent_of_the_mean_size": 20.7, "mean_absolute_difference_in_changes_between_members_as_percent_of_their_mean_size": 25.5}}}, {"quantity": "migration barrier in the easiest direction less the perfect crystal's, in eV", "methods_and_checks": ["r²SCAN forms and saddles in the DFT code, from a learned potential's search, with the other methods as single points on those structures, scaled to their own lattices. They're at 0 K, with one defect in a small periodic cell. Each migration barrier counts from the lowest state in its own cell, so a boundary that binds the mover can have a higher one than the crystal and still carry more. A migration barrier leaves out the cost of forming the defect. Antisites weren't sought beside a guest, while one of the host's own defects stands for any small group that was found with that atom less or more. Too few measurements could be compared to pass or fail our migration barriers in conducting compounds. The mean error of r²SCAN was 1.56 eV for 3 loosely measured activation energies of guests in films of TiN (205% of their size, with all of ours too high). Such measurements disagree widely, and a film may have open gaps between its grains."], "members": [{"member": "Σ11 (113)[1-10] symmetric tilt boundary", "r²SCAN": -1.0, "PBEsol": -0.86, "RPBE": -0.75}, {"member": "Σ5 (210)[001] symmetric tilt boundary", "r²SCAN": -1.72, "PBEsol": -1.75, "RPBE": -1.49}, {"member": "Σ3 (112)[1-10] symmetric tilt boundary", "r²SCAN": -2.46, "PBEsol": -2.08, "RPBE": -1.95}, {"member": "Σ5 (310)[001] symmetric tilt boundary", "note": "At the boundary its lowest form is Al on Sc and an empty site of Al, which in r²SCAN is 0.22 eV under the lowest listed one with no antisite.", "r²SCAN": -2.35, "PBEsol": -2.05, "RPBE": -1.9}], "agreement": {"margin": 0.05, "all methods": {"on_each_member's_sign": {"agree": 4, "disagree": 0}, "on_each_pair's_order": {"agree": 5, "disagree": 0, "too_close_to_tell": 1}}, "PBEsol against r²SCAN": {"on_each_member's_sign": {"agree": 4, "disagree": 0}, "on_each_pair's_order": {"agree": 5, "disagree": 0, "too_close_to_tell": 1}, "mean_difference": 0.198, "mean_absolute_difference_as_percent_of_the_mean_size": 11.3, "mean_absolute_difference_in_changes_between_members_as_percent_of_their_mean_size": 27.7}, "RPBE against r²SCAN": {"on_each_member's_sign": {"agree": 4, "disagree": 0}, "on_each_pair's_order": {"agree": 5, "disagree": 0, "too_close_to_tell": 1}, "mean_difference": 0.36, "mean_absolute_difference_as_percent_of_the_mean_size": 19.1, "mean_absolute_difference_in_changes_between_members_as_percent_of_their_mean_size": 20.8}}}, {"quantity": "activation energy of that mover's dilute flux in the easiest direction less the perfect crystal's, in eV (with the segregation energy counted)", "methods_and_checks": ["r²SCAN forms and saddles in the DFT code, from a learned potential's search, with the other methods as single points on those structures, scaled to their own lattices. They're at 0 K, with one defect in a small periodic cell. Each migration barrier counts from the lowest state in its own cell, so a boundary that binds the mover can have a higher one than the crystal and still carry more. A migration barrier leaves out the cost of forming the defect. Antisites weren't sought beside a guest, while one of the host's own defects stands for any small group that was found with that atom less or more. Too few measurements could be compared to pass or fail our migration barriers in conducting compounds. The mean error of r²SCAN was 1.56 eV for 3 loosely measured activation energies of guests in films of TiN (205% of their size, with all of ours too high). Such measurements disagree widely, and a film may have open gaps between its grains. "], "members": [{"member": "Σ11 (113)[1-10] symmetric tilt boundary", "r²SCAN": -1.64, "PBEsol": -1.42, "RPBE": -1.24}, {"member": "Σ5 (210)[001] symmetric tilt boundary", "r²SCAN": -2.04, "PBEsol": -2.03, "RPBE": -1.75}, {"member": "Σ3 (112)[1-10] symmetric tilt boundary", "r²SCAN": -2.85, "PBEsol": -2.47, "RPBE": -2.24}, {"member": "Σ5 (310)[001] symmetric tilt boundary", "note": "At the boundary its lowest form is Al on Sc and an empty site of Al, which in r²SCAN is 0.22 eV under the lowest listed one with no antisite.", "r²SCAN": -2.75, "PBEsol": -2.57, "RPBE": -2.24}], "agreement": {"margin": 0.05, "all methods": {"on_each_member's_sign": {"agree": 4, "disagree": 0}, "on_each_pair's_order": {"agree": 5, "disagree": 1}}, "PBEsol against r²SCAN": {"on_each_member's_sign": {"agree": 4, "disagree": 0}, "on_each_pair's_order": {"agree": 5, "disagree": 1}, "mean_difference": 0.198, "mean_absolute_difference_as_percent_of_the_mean_size": 8.5, "mean_absolute_difference_in_changes_between_members_as_percent_of_their_mean_size": 26.5}, "RPBE against r²SCAN": {"on_each_member's_sign": {"agree": 4, "disagree": 0}, "on_each_pair's_order": {"agree": 5, "disagree": 0, "too_close_to_tell": 1}, "mean_difference": 0.452, "mean_absolute_difference_as_percent_of_the_mean_size": 19.5, "mean_absolute_difference_in_changes_between_members_as_percent_of_their_mean_size": 24.7}}}]}